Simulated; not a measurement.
{"series": "Adsorption of H2O on bare TiO₂ and SrTiO₃", "what_changes": "the form and face", "about": "These values are gathered from the members' own records, and the series may have further members that aren't given here. A pair of members is compared in the methods that have both. The methods disagree on it if two put it in opposite orders, each by more than any stated margin, and it's otherwise too close to tell if one is within that margin. Signs are counted likewise. A percentage is null where the mean size is within the margin. Agreement between methods doesn't show that they're right.", "quantities": [{"quantity": "adsorption energy, in eV", "methods_and_checks": ["Plane-wave PAW DFT, with one adsorbate in a periodic slab's cell. A learned potential proposed the poses, r²SCAN+rVV10 relaxed the best, and the other functionals took its lowest structure, which they relaxed again on metals and left as it was elsewhere, so another form may be lower in them. Each value is for the lowest structure found in which the adsorbate stays whole, counted from the clean slab and the free adsorbate, and is negative for binding. A member that reacted in every start, or in effect in its lowest structure, is missing. Reactions weren't searched for and no barrier was calculated, so a member with no remark on a lower product may be only metastable too. Members can also differ in their cell, as each one's coverage shows, and unlike surfaces in their slab's thickness and in how fully they're ended."], "members": [{"member": "bare rutile TiO₂(110)", "note": "0.9 per nm²; O bonded to the surface's Ti at 2.19 Å, hydrogen-bonded", "r²SCAN+rVV10": -1.13, "rev-vdW-DF2": -0.97, "RPBE-D3": -0.85, "HSE06-D3": -1.06, "ωB97M-V": -1.11}, {"member": "bare anatase TiO₂(101)", "note": "0.9 per nm²; O bonded to the surface's Ti at 2.25 Å, hydrogen-bonded", "r²SCAN+rVV10": -1.04, "rev-vdW-DF2": -0.9, "RPBE-D3": -0.85, "HSE06-D3": -0.92, "ωB97M-V": -0.99}, {"member": "bare anatase TiO₂(001)", "note": "0.8 per nm²; O bonded to the surface's Ti at 2.17 Å, hydrogen-bonded, with 1 Ti–O bond of the slab opened; counted from a metastable form of the clean slab; the search also met a lower product of a reaction, at -2.11 eV in r²SCAN+rVV10", "r²SCAN+rVV10": -0.85, "rev-vdW-DF2": -0.73, "RPBE-D3": -0.71, "HSE06-D3": -0.89, "ωB97M-V": -0.81}, {"member": "bare tetragonal SrTiO₃(001), TiO₂-ended", "note": "0.8 per nm²; O bonded to the surface's Ti at 2.17 Å, hydrogen-bonded", "r²SCAN+rVV10": -1.01, "rev-vdW-DF2": -0.86, "RPBE-D3": -0.75, "HSE06-D3": -1.0, "ωB97M-V": -1.02}, {"member": "bare tetragonal SrTiO₃(001), SrO-ended", "note": "0.8 per nm²; O bonded to the surface's Sr at 2.71 Å, hydrogen-bonded; the search also met a lower product of a reaction, at -1.47 eV in r²SCAN+rVV10", "r²SCAN+rVV10": -1.13, "rev-vdW-DF2": -1.0, "RPBE-D3": -0.9, "HSE06-D3": -1.11, "ωB97M-V": -0.99}], "agreement": {"margin": 0.05, "all methods": {"on_each_member's_sign": {"agree": 5, "disagree": 0}, "on_each_pair's_order": {"agree": 3, "disagree": 1, "too_close_to_tell": 6}}, "rev-vdW-DF2 against r²SCAN+rVV10": {"on_each_member's_sign": {"agree": 5, "disagree": 0}, "on_each_pair's_order": {"agree": 8, "disagree": 0, "too_close_to_tell": 2}, "mean_difference": 0.14, "mean_absolute_difference_as_percent_of_the_mean_size": 13.6, "mean_absolute_difference_in_changes_between_members_as_percent_of_their_mean_size": 14.7}, "RPBE-D3 against r²SCAN+rVV10": {"on_each_member's_sign": {"agree": 5, "disagree": 0}, "on_each_pair's_order": {"agree": 5, "disagree": 0, "too_close_to_tell": 5}, "mean_difference": 0.22, "mean_absolute_difference_as_percent_of_the_mean_size": 21.3, "mean_absolute_difference_in_changes_between_members_as_percent_of_their_mean_size": 51.5}, "HSE06-D3 against r²SCAN+rVV10": {"on_each_member's_sign": {"agree": 5, "disagree": 0}, "on_each_pair's_order": {"agree": 7, "disagree": 0, "too_close_to_tell": 3}, "mean_difference": 0.036, "mean_absolute_difference_as_percent_of_the_mean_size": 5.0, "mean_absolute_difference_in_changes_between_members_as_percent_of_their_mean_size": 55.9}, "ωB97M-V against r²SCAN+rVV10": {"on_each_member's_sign": {"agree": 5, "disagree": 0}, "on_each_pair's_order": {"agree": 6, "disagree": 0, "too_close_to_tell": 4}, "mean_difference": 0.048, "mean_absolute_difference_as_percent_of_the_mean_size": 5.0, "mean_absolute_difference_in_changes_between_members_as_percent_of_their_mean_size": 48.5}}}]}